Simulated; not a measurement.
{"property": "energy of slip along a plane", "host": "InAs", "host_structure": "zinc-blende", "slip": "slip by 1/2[1 -1 0] on (1 1 1), in the shuffle set", "condition": "10×10²⁰ free electrons per cm³", "series": ["The slip by 1/2[1 -1 0] on (1 1 1), in the shuffle set in zinc-blende InAs, by free carriers"], "definition": "It's the generalised stacking-fault energy: the excess over the perfect crystal, for each unit of area, as the crystal above a plane slips on that below. Its highest value is the unstable fault energy, and isn't a dislocation's Peierls barrier. On the straight path the atoms and the cell relax only along the normal. Its second half mirrors its first. On the free path they also relax sideways, at right angles to the vector. No atom relaxes along the vector, and the plane keeps its smallest cell, so a lower route may exist. The carriers have a uniform background of opposite charge in place of dopants, in the neutral crystal's lattice. The smearing weakens their binding, and a deep level can draw only on the carriers of this short cell.", "method": "r²SCAN, with plane waves and PAW, in a leaning periodic cell of 12 atoms with no vacuum, and one slip plane in its 21 Å. The learned potential PET-MAD mapped 165 shifts, up to 1.5 Å to either side of the straight path, in the unstrained neutral crystal. Its lowest route gave the free path's starts. The plane waves faded out smoothly about a cutoff of 390 eV, with Gaussian smearing of 0.1 eV, and energies are taken to zero width. It was relaxed on 9×9×1 (generalised) k-points, and its energy is on 19×19×2 (generalised). The DFT code's search for lower electronic states ran on each final structure, and included magnetic ones. HSE06, PBEsol and LDA repeated the highest points as single points on r²SCAN's structures, at 300, 300 and 300 eV. The structures were scaled by 0.996 for PBEsol and 0.986 for LDA, which brings the pure host to that functional's own volume. HSE06 took the coarser mesh, and its energies add r²SCAN's change from that to the finer one. There is no spin–orbit coupling, and no vibration or temperature. Neighbours are listed out to 3.23 Å, or to 1.22 times the nearest one's distance if that is more.", "known_errors": "The energy of slip hasn't been checked against measurements. Cells half as long again moved six curves' tops by 0.3% on average. A search on a wider grid, with about four times the points, found no lower unbroken path for any of 20 curves drawn at random. The effect of strain or of carriers hasn't been checked against measurements.", "doubts": ["Some of these results are doubtful; see the notes after them."], "geometry_r2SCAN": {"vector_in_the_printed_cells_ang": [2.16, -3.741, 0.0], "its_length_ang": 4.32, "gap_between_the_atomic_planes_ang": 2.645}, "straight_path": {"highest_energy_mJ_per_m2": {"r2SCAN": 686, "HSE06": 713, "PBEsol": 585, "LDA": 604}, "agreement": "The methods agree on the sign. They span 128, or 20% of their mean size.", "its_share_of_the_vector": 0.5, "steepest_slope_r2SCAN_GPa": 5.13, "curve_r2SCAN": {"share_of_the_vector": [0.062, 0.125, 0.188, 0.25, 0.312, 0.375, 0.438, 0.5], "energy_mJ_per_m2": [16.9, 67.4, 151, 265, 398, 534, 642, 686], "restoring_stress_GPa": [1.26, 2.52, 3.73, 4.69, 5.12, 4.76, 3.04, 0.0], "expansion_along_the_normal_ang": [-0.01, -0.02, -0.02, -0.03, -0.02, -0.02, -0.02, -0.02], "shortest_distance_across_the_plane_ang": ["In–As 2.65", "In–As 2.66", "In–As 2.69", "In–As 2.73", "In–As 2.80", "In–As 2.89", "In–As 3.02", "In–As 3.18"]}, "at_the_highest_point_r2SCAN": {"on_the_coarser_mesh_mJ_per_m2": 657, "nearest_inequivalent_atoms": [{"element": "In", "height_ang": -4.8, "neighbours_ang": "1 As at 2.632, 3 As at 2.655", "bader_charge_e": 0.79}, {"element": "As", "height_ang": -2.16, "neighbours_ang": "1 In at 2.632, 3 In at 2.686", "bader_charge_e": -0.8}, {"element": "In", "height_ang": -1.17, "neighbours_ang": "3 As at 2.686, 2 As at 3.182", "bader_charge_e": 0.8}, {"element": "As", "height_ang": 1.17, "neighbours_ang": "3 In at 2.695, 2 In at 3.182", "bader_charge_e": -0.89}, {"element": "In", "height_ang": 2.19, "neighbours_ang": "1 As at 2.676, 3 As at 2.695", "bader_charge_e": 0.76}, {"element": "As", "height_ang": 4.87, "neighbours_ang": "3 In at 2.642, 1 In at 2.676", "bader_charge_e": -0.86}], "cell_ang": [[4.32, 0.0, 0.0], [2.16, 3.741, 0.0], [-1.08, 1.871, 21.147]], "atoms_ang": ["As 2.160 3.741 1.331", "In 2.160 1.247 2.225", "As 2.160 1.247 4.857", "In 4.320 2.494 5.767", "As 4.320 2.494 8.398", "In 2.160 3.741 9.395", "As 3.240 1.871 11.731", "In 1.080 3.118 12.753", "As 1.080 3.118 15.429", "In 3.240 4.365 16.300", "As 3.240 4.365 18.954", "In 3.240 1.871 19.836"]}}, "free_path": {"highest_energy_mJ_per_m2": {"r2SCAN": 559, "HSE06": 593, "PBEsol": 460, "LDA": 472}, "agreement": "The methods agree on the sign. They span 133, or 26% of their mean size.", "its_share_of_the_vector": 0.5, "curve_r2SCAN": {"share_of_the_vector": [0.062, 0.125, 0.188, 0.25, 0.312, 0.375, 0.438, 0.5, 0.562, 0.625, 0.688, 0.75, 0.812, 0.875, 0.938], "energy_mJ_per_m2": [16.8, 66.7, 147, 252, 364, 465, 534, 559, 534, 465, 364, 252, 147, 66.7, 16.8], "restoring_stress_GPa": [1.25, 2.47, 3.55, 4.17, 4.06, 3.31, 1.86, 0.0, -1.86, -3.31, -4.06, -4.17, -3.55, -2.47, -1.25], "expansion_along_the_normal_ang": [-0.01, -0.02, -0.02, -0.04, -0.07, -0.11, -0.16, -0.18, -0.16, -0.11, -0.07, -0.04, -0.02, -0.02, -0.01], "move_to_the_side_ang": [-0.01, -0.06, -0.14, -0.27, -0.47, -0.63, -0.78, -0.82, -0.78, -0.63, -0.47, -0.27, -0.14, -0.06, -0.01], "shortest_distance_across_the_plane_ang": ["In–As 2.65", "In–As 2.67", "In–As 2.69", "In–As 2.73", "In–As 2.79", "In–As 2.86", "In–As 2.98", "In–As 3.14", "In–As 2.98", "In–As 2.86", "In–As 2.79", "In–As 2.73", "In–As 2.69", "In–As 2.67", "In–As 2.65"]}, "at_the_highest_point_r2SCAN": {"on_the_coarser_mesh_mJ_per_m2": 539, "nearest_inequivalent_atoms": [{"element": "In", "height_ang": -4.69, "neighbours_ang": "1 As at 2.623, 2 As at 2.652, 1 As at 2.659", "bader_charge_e": 0.8}, {"element": "As", "height_ang": -2.08, "neighbours_ang": "1 In at 2.623, 1 In at 2.649, 2 In at 2.697", "bader_charge_e": -0.81}, {"element": "In", "height_ang": -1.09, "neighbours_ang": "1 As at 2.649, 2 As at 2.697, 2 As at 3.138", "bader_charge_e": 0.82}, {"element": "As", "height_ang": 1.09, "neighbours_ang": "1 In at 2.665, 2 In at 2.721, 2 In at 3.138", "bader_charge_e": -0.91}, {"element": "In", "height_ang": 2.13, "neighbours_ang": "1 As at 2.665, 1 As at 2.674, 2 As at 2.721", "bader_charge_e": 0.76}, {"element": "As", "height_ang": 4.81, "neighbours_ang": "3 In at 2.643, 1 In at 2.674", "bader_charge_e": -0.86}], "cell_ang": [[4.32, 0.0, 0.0], [2.16, 3.741, 0.0], [-1.788, 1.461, 20.982]], "atoms_ang": ["As 2.405 3.883 1.416", "In 2.405 1.389 2.311", "As 2.423 1.399 4.941", "In 4.587 2.648 5.848", "As 4.435 2.561 8.465", "In 2.245 3.790 9.448", "As 2.777 1.603 11.635", "In 0.582 2.830 12.674", "As 0.613 2.848 15.347", "In 2.772 4.095 16.221", "As 2.778 4.098 18.874", "In 2.778 1.604 19.758"]}}, "perfect_crystal_r2SCAN": {"space_group": "F-43m (216)", "unstrained_cell_to_which_the_indices_refer": {"a_ang": 6.109, "b_ang": 6.109, "c_ang": 6.109, "alpha": 90.0, "beta": 90.0, "gamma": 90.0}, "bulk_modulus_at_fixed_shape_and_sites_GPa": 57, "unstrained_gap_eV": 0.09, "atoms": [{"element": "As", "neighbours_ang": "4 In at 2.645", "bader_charge_e": -0.86}, {"element": "In", "neighbours_ang": "4 As at 2.645", "bader_charge_e": 0.81}]}, "notes_on_the_results": {"doubts": ["In HSE06 the DFT code warned of gap_may_close. That is a numerical caution on a cell with little or no gap, and not a finding."]}, "run_times": ["r²SCAN relaxation of the perfect crystal, in the DFT code (2 atoms): 10 s on 8 vCPUs (AMD EPYC).", "a search of paths of slip on the learned potential PET-MAD (8 atoms): 21 s on 16 vCPUs (Intel Xeon).", "r²SCAN single points of the perfect crystal, in the DFT code (12 atoms): 158 s on 8 vCPUs (Intel Xeon).", "r²SCAN relaxations and single points along a slip, in the DFT code, 3 runs (12 atoms): 272 to 3,700 s each on 16 vCPUs (Intel Xeon, Intel Xeon Platinum 8375C).", "HSE06 single points on r²SCAN's structures, in the DFT code (12 atoms): 193 s on 16 vCPUs (AMD EPYC).", "PBEsol search for the perfect crystal's volume, in the DFT code (2 atoms): 4 s on 8 vCPUs (AMD EPYC).", "PBEsol single points on r²SCAN's structures, in the DFT code (12 atoms): 163 s on 16 vCPUs (Intel Xeon 6975P-C).", "LDA search for the perfect crystal's volume, in the DFT code (2 atoms): 4 s on 8 vCPUs (AMD EPYC).", "LDA single points on r²SCAN's structures, in the DFT code (12 atoms): 117 s on 16 vCPUs (Intel Xeon)."]}